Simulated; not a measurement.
{"formula": "Ba3CdPtO6", "space_group": "R-3c", "property": "Bader charges", "method": {"name": "r²SCAN, with Bader's analysis of the density", "program": "our DFT code", "known_error": "In our tests on over 100 crystals, our DFT code's and VASP's mean charges of an element differed by 0.01 e in the median, and by about 0.3 e at most, in perchlorates, where our DFT code's match a calculation with all the electrons."}, "notes": ["A Bader charge is not an oxidation state: in a salt it's usually smaller, and in an alloy it also counts how the atoms share the space.", "Our own script averages the atoms' charges, and gives any maximum of the density on a bond between two like atoms of a non-metal or metalloid to those atoms.", "The values leave out spin–orbit coupling.", "The remaining notes are on the crystal's structure and ground state.", "In our tests on compounds of Rh, Ir, Pd, Pt or Au with oxygen or a halogen, the gap in r²SCAN was typically 30 to 50% narrower than HSE06's, which may itself be too wide.", "With spin–orbit coupling a gap in r²SCAN is usually too narrow, so it needn't be nearer the real one than the gap without."], "structure": {"cell": {"a": 10.142, "c": 11.948}, "sites": [["Ba", "18e", 0.3609, 0, 0.25], ["Cd", "6a", 0, 0, 0.25], ["Pt", "6b", 0, 0, 0], ["O", "36f", 0.0164, 0.1668, 0.3937]], "relaxed_in": "r²SCAN", "starting_structure": "a guess, made by putting other elements into another crystal's structure, and relaxing or resizing it with learned potentials"}, "values": {"mean_charges_e": {"Ba": 1.55, "Cd": 1.18, "Pt": 1.45, "O": -1.21}, "mean_basin_volumes_Å3": {"Ba": 22.9, "Cd": 16.3, "Pt": 12.2, "O": 13.3}}, "ground_state": {"method": "r²SCAN", "program": "our DFT code", "energy_above_hull_meV_per_atom": 0, "magnetic_order": "none"}, "run_times": {"this_property": ["Our DFT code, r²SCAN single point with Bader charges (22 atoms, 112 k-points): 49 s on 4 vCPUs (Intel Xeon)."]}}